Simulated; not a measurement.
{"material": "Pbcn W₂C(101) on I-42d AgAlTe₂(101)", "family": "metals on semiconductors and insulators", "design": {"substrate": "AgAlTe2", "film": "W2C", "fit": 1}, "method": "One abrupt interface between two stoichiometric slabs in vacuum, at 0 K, with the film strained to the substrate. Indices are on the axes of each space group's standard setting. Each crystal was relaxed beforehand in r²SCAN+rVV10 in VASP. The learned potential PET-MAD ranked its faces and endings, and with D3 chose the arrangement, and but for magnetic metals and some other magnets set the film's thinning and inner displacements and each slab's far face, which DFT holds as they are. r²SCAN+rVV10 in our DFT code (PAW, 480 eV, dipole correction) relaxed up to 6 Å on each side of the interface, and the same atoms of each slab alone, for up to three pairs of endings. The values are those of the pair with the highest work of separation less the cost of its two cuts, which is the potential's less what the bare slabs gain in DFT. Band edges are those of the unstrained bulk crystals in HSE06, plus any spin–orbit shift from r²SCAN in VASP, lined up by the atoms' potentials in each slab's middle, and followed to the interface along any field there.", "check_against_measurements": {"summary": "The barriers were compared with published measurements on 249 pairs, whatever face was measured and with a pair's two barriers related by its measured gap, and were 0.45 eV off for electrons and 0.53 for holes (root mean square), with the largest misses on wide gaps. Their differences between two substrates under one metal beat predicting none, though for electrons only narrowly without the gaps of over 5 eV, but those between two metals on one substrate didn't: they were 0.44 eV off against 0.38, though 70% of those measured at 0.2 eV or more had the right sign. The works were compared with those of 62 pairs, mostly from liquid drops on ceramics or glass and then raised by 28% (the median by which the solid metals' calculated surface energies exceed their liquids' measured surface tensions), and were 0.76 J/m² too high on average, most of all on nitrides, SiC and diamond, and their differences were worse than predicting none (1.04 against 0.54 J/m²). The dipole is unchecked. Where two metals' barriers were calculated to differ by 0.65 eV or more, the measured difference was typically a third of that, so a ranking of metals is the calculation's, and may not hold in real contacts. The 25 electron barriers that were calculated at 0.6 eV or less, with 1.5 eV or more for holes, were 0.5 eV too low on average. About a fifth of the library was added after this comparison: most of its magnets, ordered alloys and semimetals, every crystal of over 24 atoms, and those with Pr, Nd or a noble gas. Eleven electron barriers with those metals, seven of them Cr's, were then 0.77 eV off, or 0.43 without Cr on BN, which was 2.2 eV too low. Three more were stopped unfinished.", "properties": {"electron barrier": {"bar": "missed, with an error in a change of substrate of 0.63 eV, against a bar of 0.40 and 1.31 for predicting no change", "least_change_taken_as_resolved": "0.65 eV"}, "hole barrier": {"bar": "missed, with an error in a change of substrate of 0.80 eV, against a bar of 0.40 and 1.71 for predicting no change", "least_change_taken_as_resolved": "0.8 eV"}}, "failed": {"a barrier's change between two metals on one substrate": "an error of 0.44 eV, against a bar of 0.40 and 0.38 for predicting no change", "work of separation": "an error in a change of 1.04 J/m², against a bar of 0.45 and 0.54 for predicting no change"}}, "known_limit": "Against measurements of liquid metals on crystals with a gap, this method's works of separation did worse than predicting no change. They are those of ideal, clean faces, and can be many times the measured ones, above all on diamond, SiC and nitrides. Our DFT code often warns that a k-mesh, which is shifted off Γ, lacks the crystal's symmetry. For 107 bulk crystals with that warning, the HSE06 gaps were within 0.1 eV of VASP's. Its effect on the slabs is untested.", "warnings": ["Nothing tests how far the two crystals would react in time, or whether this interface could be grown. Other faces, endings or oxygen contents can give very different values."], "caution": "Some of these results are doubtful; see the notes after them.", "substrate": {"formula": "AgAlTe2", "space_group": "I-42d", "lattice_lengths_A": [6.338, 6.338, 12.03], "face": "(101)", "cells_in_the_ending": 1, "outer_planes_before_relaxing": "Te, Al at 0.6 Å, Te at 1.3 Å, Al at 2.0 Å", "on_the_relaxed_bare_face": "each element's outermost atom lies at a depth of 0.0 Å for Te, 1.3 Å for Al and 3.2 Å for Ag", "hse06_gap_eV": 1.96, "r2scan_rvv10_gap_without_spin_orbit_coupling_eV": 1.71, "spin_orbit_coupling_included": true, "bare_ionisation_energy_eV": 5.54, "bare_electron_affinity_eV": 3.58}, "film": {"formula": "W2C", "space_group": "Pbcn", "lattice_lengths_A": [4.705, 6.063, 5.194], "face": "(101)", "cells_in_the_ending": 1, "outer_planes_before_relaxing": "W₂, WC₂ at 0.4 Å, W at 0.6 Å, W₂ at 1.8 Å", "on_the_relaxed_bare_face": "each element's outermost atom lies at a depth of 0.0 Å for C and 0.3 Å for W", "note": "The lattice lengths are the unstrained crystal's, and the bare levels the strained film's.", "bare_work_function_eV": 4.46}, "fit": "2 cells of W₂C(101) on 2 of AgAlTe₂(101), with [010] along [010], in 86.2 Å² and 148 atoms; the film is strained by +4.5% and −3.0% in the plane and −0.6% along its normal", "values": {"electron_barrier_eV": 1.4, "hole_barrier_eV": 0.56, "work_of_separation_J_per_m2": 2.12, "shortest_distance_across_A": 2.08, "interface_dipole_eV": -0.53}, "standard_errors": {}, "definitions": {"electron_barrier_eV": "The substrate's conduction edge less the Fermi level.", "hole_barrier_eV": "The Fermi level less the substrate's valence edge.", "work_of_separation_J_per_m2": "The energy to part the interface into two relaxed slabs, with the film still strained.", "shortest_distance_across_A": "The shortest distance between an atom of the substrate and one of the film.", "interface_dipole_eV": "How far joining raises the film's levels against the substrate's, from where a common vacuum level puts them."}, "search": ["the learned potential PET-MAD, with D3's dispersion, relaxed 120 placings of 6 pairs of endings, and has a work of separation of 2.18 J/m² for this one", "AgAlTe₂ ends, before relaxing and in one cell of its face, in Te, Al at 0.6 Å, Te at 1.3 Å, Al at 2.0 Å", "W₂C ends, before relaxing and in one cell of its face, in W₂, WC₂ at 0.4 Å, W at 0.6 Å, W₂ at 1.8 Å"], "other_endings": ["in the same DFT with W₂C ending in W, W₂ at 1.2 Å, WC₂ at 1.5 Å, W at 1.7 Å (the cut goes through a plane of W₂, and leaves it partly filled, with W), which ranks 0.25 J/m² behind: electron barrier 1.01 eV, hole barrier 0.96 eV, dipole −0.31 eV and work of separation 1.95 J/m², with a bare work function of 4.28 eV for W₂C and W–Al nearest across (its joined cell's furthest atom, of Al, moved 1.27 Å; less sure, for a rearranged joined cell)", "in the same DFT with AgAlTe₂ ending in Ag, Te at 0.7 Å, Ag at 1.4 Å, Te at 2.2 Å and W₂C ending in W, W₂ at 1.2 Å, WC₂ at 1.5 Å, W at 1.7 Å (the cut goes through a plane of W₂, and leaves it partly filled, with W), which ranks 0.41 J/m² behind: electron barrier 1.11 eV, hole barrier 0.85 eV, dipole −0.31 eV and work of separation 1.79 J/m², with a bare ionisation energy of 5.44 eV for AgAlTe₂, a bare work function of 4.28 eV for W₂C and C–Ag nearest across (its joined cell's furthest atom, of Ag, moved 2.74 Å; less sure, for a rearranged joined cell and a rearranged bare slab)"], "bonding": "shortest distance across 2.08 Å (C–Al, the film's atom first); contacts within 1.17 times their covalent radii and 0.7 Å of both atoms' shortest: C–Al 2.3 per nm² at 2.08–2.10 Å, W–Al 5.8 per nm² at 2.71–3.00 Å, W–Te 11.6 per nm² at 2.74–2.98 Å", "structure": {"cell_A": [[6.338, 0.0, 0.0], [0.0, 13.597, 0.0], [0.0, 0.0, 48.0]], "symbols": "Ag Te Ag Te Al Te Al Te Ag Te Ag Te Al Te Al Te Ag Te Ag Te Al Te Al Te Ag Te Ag Te Al Te Al Te Ag Te Ag Te Al Te Al Te Ag Te Ag Te Al Te Al Te Ag Te Ag Te Al Te Al Te Ag Te Ag Te Al Te Al Te W W C C W W W W C C W W W W C C W W W W C C W W W W C C W W W W C C W W W W C C W W W W C C W W W W C C W W W W C C W W W W C C W W W W C C W W W W C C W W W W C C W W", "substrate_atoms": 64, "positions_from_the_learned_potential_A": [[6.1, 2.42, 8.22], [4.12, 3.92, 7.4], [5.96, 5.28, 8.88], [1.75, 1.1, 9.33], [3.26, 3.26, 9.75], [1.76, 5.29, 10.57], [0.02, 0.61, 11.25], [4.76, 2.61, 11.82], [6.34, 4.73, 12.66], [1.46, 0.01, 13.36], [3.17, 2.07, 14.06], [1.58, 4.2, 14.87], [3.17, 6.21, 15.46], [4.88, 1.48, 16.16], [6.34, 3.55, 16.86], [4.75, 5.56, 17.45], [3.17, 0.89, 18.26], [1.46, 2.96, 18.96], [3.17, 5.03, 19.67], [4.75, 0.36, 20.48], [6.34, 2.37, 21.07], [4.88, 4.44, 21.77], [6.34, 6.51, 22.47], [1.58, 1.72, 23.06], [3.16, 3.83, 23.91], [1.41, 5.92, 24.56], [6.12, 0.85, 24.9], [4.76, 3.05, 26.13], [5.98, 5.31, 26.41], [1.48, 0.52, 27.39], [4.61, 2.13, 28.63], [1.54, 4.86, 28.26], [2.93, 9.22, 8.22], [0.95, 10.72, 7.4], [2.79, 12.08, 8.88], [4.92, 7.9, 9.33], [0.09, 10.06, 9.75], [4.93, 12.09, 10.57], [3.18, 7.41, 11.25], [1.59, 9.4, 11.82], [3.17, 11.53, 12.66], [4.62, 6.8, 13.36], [6.34, 8.87, 14.06], [4.75, 11.0, 14.87], [6.34, 13.01, 15.46], [1.71, 8.28, 16.16], [3.17, 10.35, 16.86], [1.58, 12.36, 17.45], [6.34, 7.69, 18.26], [4.62, 9.76, 18.96], [6.34, 11.83, 19.67], [1.58, 7.16, 20.48], [3.17, 9.17, 21.07], [1.71, 11.24, 21.77], [3.17, 13.3, 22.47], [4.75, 8.51, 23.06], [6.19, 10.9, 23.82], [4.2, 12.58, 24.71], [3.0, 8.15, 25.09], [1.28, 9.95, 26.19], [1.51, 11.67, 28.24], [4.65, 7.4, 27.34], [1.55, 8.9, 28.67], [4.54, 10.66, 27.85], [3.12, 8.65, 40.44], [6.31, 8.52, 40.35], [4.75, 9.92, 40.6], [6.27, 6.53, 40.33], [6.1, 11.36, 39.89], [3.24, 11.22, 39.82], [4.6, 6.6, 38.95], [1.49, 6.65, 38.87], [3.08, 8.06, 38.55], [1.47, 4.63, 38.61], [1.41, 9.4, 38.34], [4.7, 9.44, 38.28], [3.07, 4.78, 37.14], [6.24, 4.8, 37.12], [4.63, 6.18, 36.88], [6.25, 9.56, 36.81], [6.25, 7.51, 36.55], [3.06, 7.56, 36.54], [4.65, 9.67, 35.42], [1.48, 9.73, 35.4], [3.1, 11.08, 35.11], [1.47, 7.68, 35.11], [1.48, 5.64, 34.82], [4.66, 5.69, 34.81], [3.07, 7.79, 33.68], [6.25, 7.85, 33.65], [4.63, 9.19, 33.35], [6.24, 5.8, 33.39], [6.24, 10.56, 33.09], [3.07, 10.61, 33.07], [4.66, 5.93, 31.93], [1.48, 5.94, 31.93], [3.08, 7.32, 31.62], [1.47, 10.71, 31.62], [1.45, 8.66, 31.43], [4.65, 8.75, 31.3], [3.12, 10.87, 30.22], [6.16, 10.86, 30.18], [4.68, 5.4, 29.77], [6.23, 8.85, 29.89], [6.22, 6.86, 29.71], [3.13, 6.77, 29.64], [3.12, 1.85, 40.44], [6.31, 1.72, 40.35], [4.75, 3.12, 40.6], [6.27, 13.33, 40.33], [6.1, 4.56, 39.89], [3.24, 4.42, 39.82], [4.6, 13.4, 38.95], [1.49, 13.44, 38.87], [3.08, 1.26, 38.55], [1.47, 11.43, 38.61], [1.41, 2.6, 38.34], [4.7, 2.64, 38.28], [3.07, 11.57, 37.14], [6.24, 11.6, 37.12], [4.63, 12.98, 36.88], [6.25, 2.77, 36.81], [6.25, 0.72, 36.55], [3.06, 0.77, 36.54], [4.65, 2.87, 35.42], [1.48, 2.93, 35.4], [3.1, 4.28, 35.11], [1.47, 0.88, 35.11], [1.48, 12.44, 34.82], [4.66, 12.49, 34.81], [3.05, 0.99, 33.68], [6.25, 1.04, 33.66], [4.63, 2.39, 33.39], [6.26, 12.6, 33.37], [6.24, 3.76, 33.11], [3.06, 3.79, 33.08], [4.62, 12.69, 32.0], [1.45, 12.74, 31.86], [3.06, 0.51, 31.62], [1.49, 3.91, 31.63], [1.41, 1.86, 31.38], [4.63, 1.94, 31.37], [3.23, 4.02, 30.35], [6.14, 4.05, 30.34], [4.65, 12.35, 29.91], [6.28, 2.11, 29.85], [6.24, 0.12, 29.7], [3.14, 0.1, 29.62]], "relaxed_positions_A": [[6.1, 2.42, 8.22], [4.12, 3.92, 7.4], [5.96, 5.28, 8.88], [1.75, 1.1, 9.33], [3.26, 3.26, 9.75], [1.76, 5.29, 10.57], [0.02, 0.61, 11.25], [4.76, 2.61, 11.82], [6.34, 4.73, 12.66], [1.46, 0.01, 13.36], [3.17, 2.07, 14.06], [1.58, 4.2, 14.87], [3.17, 6.21, 15.46], [4.88, 1.48, 16.16], [6.34, 3.55, 16.86], [4.75, 5.56, 17.45], [3.17, 0.89, 18.26], [1.46, 2.96, 18.96], [3.17, 5.03, 19.67], [4.75, 0.36, 20.48], [6.34, 2.37, 21.07], [4.88, 4.44, 21.77], [6.34, 6.51, 22.47], [1.58, 1.72, 23.06], [3.16, 3.85, 23.89], [1.4, 5.92, 24.59], [6.15, 0.74, 24.86], [4.77, 2.96, 26.06], [5.95, 5.21, 26.38], [1.5, 0.6, 27.44], [4.57, 2.19, 28.61], [1.54, 4.86, 28.29], [2.93, 9.22, 8.22], [0.95, 10.72, 7.4], [2.79, 12.08, 8.88], [4.92, 7.9, 9.33], [0.09, 10.06, 9.75], [4.93, 12.09, 10.57], [3.18, 7.41, 11.25], [1.59, 9.4, 11.82], [3.17, 11.53, 12.66], [4.62, 6.8, 13.36], [6.34, 8.87, 14.06], [4.75, 11.0, 14.87], [6.34, 13.01, 15.46], [1.71, 8.28, 16.16], [3.17, 10.35, 16.86], [1.58, 12.36, 17.45], [6.34, 7.69, 18.26], [4.62, 9.76, 18.96], [6.34, 11.83, 19.67], [1.58, 7.16, 20.48], [3.17, 9.17, 21.07], [1.71, 11.24, 21.77], [3.17, 13.3, 22.47], [4.75, 8.51, 23.06], [6.14, 10.96, 23.77], [4.16, 12.57, 24.74], [3.0, 8.17, 25.09], [1.23, 9.94, 26.19], [1.47, 11.72, 28.19], [4.65, 7.31, 27.35], [1.58, 8.91, 28.65], [4.48, 10.54, 27.81], [3.1, 8.66, 40.45], [6.3, 8.52, 40.36], [4.74, 9.93, 40.6], [6.26, 6.53, 40.34], [6.08, 11.36, 39.9], [3.23, 11.22, 39.83], [4.59, 6.6, 38.96], [1.47, 6.65, 38.87], [3.06, 8.06, 38.55], [1.46, 4.64, 38.62], [1.4, 9.4, 38.34], [4.68, 9.45, 38.29], [3.05, 4.78, 37.15], [6.22, 4.81, 37.13], [4.62, 6.18, 36.88], [6.24, 9.57, 36.81], [6.24, 7.52, 36.56], [3.05, 7.57, 36.55], [4.64, 9.68, 35.42], [1.47, 9.73, 35.4], [3.09, 11.09, 35.11], [1.46, 7.69, 35.12], [1.47, 5.64, 34.82], [4.64, 5.7, 34.81], [3.08, 7.78, 33.67], [6.26, 7.85, 33.65], [4.63, 9.21, 33.37], [6.26, 5.81, 33.39], [6.28, 10.56, 33.11], [3.05, 10.62, 33.07], [4.67, 5.96, 31.94], [1.46, 5.95, 31.91], [3.07, 7.36, 31.61], [1.46, 10.74, 31.57], [1.4, 8.69, 31.43], [4.67, 8.76, 31.34], [3.13, 10.85, 30.17], [6.15, 10.87, 30.16], [4.66, 5.4, 29.77], [6.25, 8.85, 29.9], [6.21, 6.85, 29.74], [3.11, 6.75, 29.67], [3.1, 1.86, 40.45], [6.3, 1.72, 40.36], [4.74, 3.13, 40.6], [6.26, 13.33, 40.34], [6.08, 4.57, 39.9], [3.23, 4.42, 39.83], [4.59, 13.4, 38.96], [1.47, 13.45, 38.87], [3.06, 1.26, 38.55], [1.46, 11.44, 38.62], [1.4, 2.61, 38.34], [4.68, 2.65, 38.29], [3.05, 11.58, 37.15], [6.22, 11.61, 37.13], [4.62, 12.98, 36.88], [6.24, 2.77, 36.81], [6.24, 0.72, 36.56], [3.05, 0.77, 36.55], [4.64, 2.88, 35.42], [1.47, 2.93, 35.4], [3.09, 4.29, 35.11], [1.46, 0.89, 35.12], [1.47, 12.44, 34.82], [4.64, 12.5, 34.81], [3.05, 0.99, 33.67], [6.27, 1.04, 33.65], [4.63, 2.38, 33.4], [6.25, 12.6, 33.37], [6.25, 3.78, 33.12], [3.06, 3.8, 33.07], [4.6, 12.67, 31.99], [1.41, 12.75, 31.85], [3.05, 0.52, 31.64], [1.47, 3.91, 31.64], [1.35, 1.87, 31.4], [4.67, 1.91, 31.4], [3.23, 4.01, 30.36], [6.1, 4.04, 30.33], [4.62, 12.35, 29.9], [6.28, 2.11, 29.83], [6.2, 0.11, 29.73], [3.15, 0.13, 29.66]], "largest_force_eV_per_A": 0.045}, "notes_on_the_results": {"warnings": ["The joined cell has rearranged, moving an atom of Al in AgAlTe₂ by 2.3 Å, and another search could end elsewhere.", "The crystals have begun to react or mix, and the values include that. These atoms have lost at least half of their shortest bonds to their own crystal, and are bonded to the other: 2 Al of AgAlTe₂ (from Te to C) and 2 Te of AgAlTe₂ (from Al to W)."]}, "run_times": ["structure search with the learned potential PET-MAD and D3 (148 atoms): 807 s on 16 vCPUs (AMD EPYC).", "r²SCAN+rVV10 potentials and edges of a bulk crystal in our DFT code (8 atoms): 5 s on 16 vCPUs (AMD EPYC).", "HSE06 band edges of a bulk crystal in our DFT code (8 atoms): 17 s on 16 vCPUs (AMD EPYC).", "r²SCAN+rVV10 relaxation of a slab in our DFT code, 7 runs (64 to 148 atoms): 66 to 1,922 s each on 16 vCPUs (Intel Xeon).", "r²SCAN+rVV10 single point of a slab in our DFT code, 3 runs (148 atoms): 279 to 622 s each on 60 vCPUs (AMD EPYC, Intel Xeon).", "r²SCAN+rVV10 single point of a slab in our DFT code, 4 runs (64 to 84 atoms): 122 to 376 s each on 16 vCPUs (Intel Xeon)."]}